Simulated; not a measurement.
{"subject": "Diffusion of N along the (11-22)[1-100] symmetric tilt boundary of Ru (hcp)", "series": ["Solutes and the host's own atoms diffusing along the (11-22)[1-100] symmetric tilt boundary of Ru (hcp), in which the moving element changes", "Diffusion of N along grain boundaries of Ru (hcp), in which the boundary changes", "Diffusion of N along the (11-22)[1-100] symmetric tilt boundary of metals, in which the host changes"], "method": "Plane-wave PAW r²SCAN, at a cutoff of 510 eV, with no spin–orbit coupling, zero-point energy, tunnelling or entropy. The periodic cell has 176 sites and one defect, 10.1 Å from its images. Its size is fixed, as are the atoms at its second boundary, 12.7 Å away. The perfect crystal's cell has 96 sites, and meshes that are about as dense. A learned potential proposed the defect's forms and the hops between them, some of several atoms at once, within about 4.5 Å of the boundary. An optimiser of ours then relaxed on r²SCAN's forces the forms that might be lowest, and the forms and saddles of the lowest routes, aiming at 0.03 eV/Å, on 4 k-points and with a Gaussian smearing of 0.25 eV. Those runs had no spin. Hops in which atoms pass from site to site in a ring round the cell were left out. Each relaxed hop was traced from end to end, in steps that move no atom by more than about 1 Å, so a short one may have no points but its ends and its top. No frequencies were calculated. Each energy is a single point on 25 k-points, with a search for lower electronic states, extrapolated from a smearing of 0.15 eV. There the program solves a few k-points and interpolates to the rest, and the search's trials take a coarser mesh. The other methods are such single points on r²SCAN's deciding structures, on 25 k-points, scaled to their own volume of Ru: PBEsol (480 eV, lengths × 0.9954) and RPBE (480 eV, lengths × 1.0116). Lengths, charges and moments are r²SCAN's. A route is a chain of hops that carries N on without end, at least partly along the named direction, and its migration barrier is its highest point over that defect's lowest form. Each activation energy counts from the lowest state in its own cell, so where the boundary binds the mover it can have a higher one than the crystal and still carry more. An activation energy adds the cost of forming that defect from the lowest state of N in the same cell, with the host's atoms taken from or given to the perfect crystal. N was made to travel only as an interstitial.", "known_errors": "In random cases without a gap, a second search, twice as hard and on another potential, changed the easiest direction's value by 0.03 eV on average (2% of the mean value), and by over 0.1 eV in 4 of 32, and the other direction's by 0.02 eV on average (1% of the mean value), and by over 0.1 eV in 3 of 32. In tests, mostly of metals' grain boundaries, a new search in a cell of about twice the area changed the easiest direction's value by 0.15 eV on average (8% of the mean value), and by over 0.1 eV in 7 of 12, and the other direction's by 0.13 eV on average (6% of the mean value), and by over 0.1 eV in 3 of 11. One ordered boundary or interface at 0 K isn't a real one, which is more disordered and has many routes.", "lab_check": "This sort missed its lab check, of activation energies in metals. Differences between guests in one metal were off by 0.41 eV, or 148% of their measured size. Differences between metals' self-diffusion were off by 0.50 eV, or 54% of their measured size. Most guests' measurements are of the triple product, which includes segregation, and were compared with the route's top over the guest in the perfect crystal. The median of three of our higher-energy boundaries stood for a polycrystal. Each was taken in its easiest direction, though a real polycrystal needs the harder ones too.", "clean_boundary": {"method": "r²SCAN", "crystal": "hcp", "disorientation_deg": 64.8, "energy_J_m2": 0.768, "excess_volume_A": 0.13, "work_of_separation_J_m2": 6.07, "roomiest_hole_radius_A": 2.03, "roomiest_hole_radius_in_the_bulk_A": 1.89, "repeat_in_coincidence_cells": 1, "found_by": "A search of 2,347 trials on interatomic potentials, ranked by the learned PET-MAD, varied the grains' slide, the boundary's number of atoms and its repeat, at the crystal's composition. r²SCAN relaxed the lowest candidates, and this is the lowest of those that ended soundly, or the simplest that ties with it."}, "in_the_perfect_crystal": [{"defect": "N on a site", "searched": {"PET-MAD": {"starts": 7, "forms": 3}, "r²SCAN": {"forms": 1}}, "forms": [{"form": "A", "N": {"neighbours_A": {"Ru": [1.98, 1.98, 1.98, 1.98, 2.05]}, "next_atom_beyond_those_A": 3.24, "Voronoi_volume_A3": 11.2, "from_the_nearest_Ru_site_A": 1.76, "Bader_charge_e": -1.04}, "over_the_lowest_form_eV": {"r²SCAN": 0.0}}], "lowest_form_over_the_lowest_state_of_N_here_eV": {"r²SCAN": 1.59, "PBEsol": 1.79, "RPBE": 1.47}}, {"defect": "N as an interstitial", "searched": {"PET-MAD": {"starts": 23, "forms": 2, "paths": 15}, "r²SCAN": {"forms": 2, "paths": 2, "further_tops_looked_at": 1}}, "forms": [{"form": "A", "N": {"neighbours_A": {"Ru": [2.01, 2.01, 2.01, 2.01, 2.01, 2.01]}, "next_atom_beyond_those_A": 3.35, "Voronoi_volume_A3": 8.1, "Bader_charge_e": -1.13}, "over_the_lowest_form_eV": {"r²SCAN": 0.0}}], "lowest_form_over_the_lowest_state_of_N_here_eV": {"r²SCAN": 0.0, "PBEsol": 0.0, "RPBE": 0.0}, "main_hops": [{"hop": 1, "between_forms": ["A", "A"], "atoms_that_move_A": [["N", 2.13]], "N_at_the_top": {"neighbours_A": {"Ru": [1.81, 1.82, 1.82]}, "next_atom_beyond_those_A": 2.66, "Voronoi_volume_A3": 9.3, "Bader_charge_e": -0.94}, "top_over_its_two_ends_eV": {"r²SCAN": [1.01, 1.01]}, "top_over_the_lowest_form_eV": {"r²SCAN": 1.01}}], "lowest_route_in_any_direction": {"hops_in_a_repeat": 2, "repeat_A": 4.26, "highest_hop": 1, "migration_barrier_eV": {"r²SCAN": 1.01, "PBEsol": 1.06, "RPBE": 0.88}}}], "at_the_boundary": [{"defect": "N on a site", "searched": {"PET-MAD": {"starts": 20, "forms": 6}, "r²SCAN": {"forms": 1}}, "forms": [{"form": "A", "N": {"height_A": 0.21, "neighbours_A": {"Ru": [1.97, 1.99, 2.02, 2.23, 2.23, 2.5]}, "next_atom_beyond_those_A": 2.87, "Voronoi_volume_A3": 11.4, "from_the_nearest_Ru_site_A": 1.78, "Bader_charge_e": -1.02}, "over_the_lowest_form_eV": {"r²SCAN": 0.0}}], "lowest_form_over_the_lowest_state_of_N_here_eV": {"r²SCAN": 1.42, "PBEsol": 1.64, "RPBE": 1.35}}, {"defect": "N as an interstitial", "searched": {"PET-MAD": {"starts": 62, "forms": 14, "paths": 258}, "r²SCAN": {"forms": 5, "paths": 7, "further_tops_looked_at": 5}}, "forms": [{"form": "A", "N": {"height_A": 0.0, "neighbours_A": {"Ru": [1.9, 1.96, 1.96, 1.98, 1.99]}, "next_atom_beyond_those_A": 3.1, "Voronoi_volume_A3": 9.3, "Bader_charge_e": -1.07}, "over_the_lowest_form_eV": {"r²SCAN": 0.0}}, {"form": "B", "N": {"height_A": 0.0, "neighbours_A": {"Ru": [2.03, 2.03, 2.04, 2.09, 2.09, 2.16]}, "next_atom_beyond_those_A": 2.69, "Voronoi_volume_A3": 8.6, "Bader_charge_e": -1.08}, "over_the_lowest_form_eV": {"r²SCAN": 0.01}}, {"form": "C", "N": {"height_A": 0.73, "neighbours_A": {"Ru": [1.93, 1.98, 1.98, 2.02, 2.04]}, "next_atom_beyond_those_A": 2.71, "Voronoi_volume_A3": 9.0, "Bader_charge_e": -1.06}, "over_the_lowest_form_eV": {"r²SCAN": 0.28}}, {"form": "D", "N": {"height_A": 0.8, "neighbours_A": {"Ru": [1.84, 1.87, 1.87, 1.95]}, "next_atom_beyond_those_A": 2.82, "Voronoi_volume_A3": 9.8, "Bader_charge_e": -0.99}, "over_the_lowest_form_eV": {"r²SCAN": 0.5}}, {"form": "E", "N": {"height_A": 0.0, "neighbours_A": {"Ru": [1.82, 1.84, 1.84, 1.99]}, "next_atom_beyond_those_A": 2.89, "Voronoi_volume_A3": 9.6, "Bader_charge_e": -0.98}, "over_the_lowest_form_eV": {"r²SCAN": 0.75}}], "lowest_form_over_the_lowest_state_of_N_here_eV": {"r²SCAN": 0.0, "PBEsol": 0.0, "RPBE": 0.0}, "main_hops": [{"hop": 1, "between_forms": ["C", "B"], "atoms_that_move_A": [["N", 0.85]], "N_at_the_top": {"height_A": 0.48, "neighbours_A": {"Ru": [2.0, 2.01, 2.02, 2.04, 2.11, 2.43, 2.49]}, "next_atom_beyond_those_A": 3.02, "Voronoi_volume_A3": 8.9, "Bader_charge_e": -1.08}, "top_over_its_two_ends_eV": {"r²SCAN": [0.06, 0.34]}, "top_over_the_lowest_form_eV": {"r²SCAN": 0.34}}, {"hop": 2, "between_forms": ["B", "A"], "atoms_that_move_A": [["N", 1.17]], "N_at_the_top": {"height_A": 0.0, "neighbours_A": {"Ru": [1.94, 1.94, 1.98, 1.98]}, "next_atom_beyond_those_A": 2.33, "Voronoi_volume_A3": 8.8, "Bader_charge_e": -1.06}, "top_over_its_two_ends_eV": {"r²SCAN": [0.51, 0.52]}, "top_over_the_lowest_form_eV": {"r²SCAN": 0.52}}, {"hop": 3, "between_forms": ["C", "A"], "atoms_that_move_A": [["N", 2.24]], "N_at_the_top": {"height_A": 0.0, "neighbours_A": {"Ru": [1.82, 1.83, 1.83]}, "next_atom_beyond_those_A": 2.71, "Voronoi_volume_A3": 10.4, "Bader_charge_e": -0.92}, "top_over_its_two_ends_eV": {"r²SCAN": [0.63, 0.92]}, "top_over_the_lowest_form_eV": {"r²SCAN": 0.92}}, {"hop": 4, "between_forms": ["D", "C"], "atoms_that_move_A": [["N", 1.39]], "N_at_the_top": {"height_A": 0.71, "neighbours_A": {"Ru": [1.84, 1.86, 1.87]}, "next_atom_beyond_those_A": 2.41, "Voronoi_volume_A3": 9.8, "Bader_charge_e": -0.98}, "top_over_its_two_ends_eV": {"r²SCAN": [0.44, 0.66]}, "top_over_the_lowest_form_eV": {"r²SCAN": 0.94}}, {"hop": 5, "between_forms": ["B", "E"], "atoms_that_move_A": [["N", 1.54]], "N_at_the_top": {"height_A": 0.0, "neighbours_A": {"Ru": [1.81, 1.83, 1.84]}, "next_atom_beyond_those_A": 2.42, "Voronoi_volume_A3": 9.8, "Bader_charge_e": -0.94}, "top_over_its_two_ends_eV": {"r²SCAN": [0.94, 0.2]}, "top_over_the_lowest_form_eV": {"r²SCAN": 0.95}}, {"hop": 6, "between_forms": ["D", "E"], "atoms_that_move_A": [["N", 1.32]], "N_at_the_top": {"height_A": 0.38, "neighbours_A": {"Ru": [1.81, 1.86, 1.87, 2.03, 2.34]}, "next_atom_beyond_those_A": 2.93, "Voronoi_volume_A3": 9.3, "Bader_charge_e": -1.04}, "top_over_its_two_ends_eV": {"r²SCAN": [0.57, 0.32]}, "top_over_the_lowest_form_eV": {"r²SCAN": 1.07}}], "lowest_route_along_[1-100]": {"hops_in_a_repeat": 5, "repeat_A": {"[1-100]": 4.68, "[11-2-3]": 0.0}, "highest_hop": 6, "migration_barrier_eV": {"r²SCAN": 1.07, "PBEsol": 1.27, "RPBE": 0.96}}, "lowest_route_along_[11-2-3]": {"hops_in_a_repeat": 6, "repeat_A": {"[1-100]": 0.0, "[11-2-3]": 5.05}, "highest_hop": 3, "migration_barrier_eV": {"r²SCAN": 0.92, "PBEsol": 1.11, "RPBE": 0.81}}}], "result": {"in the perfect crystal": {"carried_in_r²SCAN_by": "N as an interstitial", "activation_energy_eV": {"r²SCAN": 1.01, "PBEsol": 1.06, "RPBE": 0.88}}, "along [1-100]": {"carried_in_r²SCAN_by": "N as an interstitial", "activation_energy_eV": {"r²SCAN": 1.07, "PBEsol": 1.27, "RPBE": 0.96}}, "along [11-2-3]": {"carried_in_r²SCAN_by": "N as an interstitial", "activation_energy_eV": {"r²SCAN": 0.92, "PBEsol": 1.11, "RPBE": 0.81}}, "segregation_energy_eV_negative_if_bound": {"r²SCAN": -0.66, "PBEsol": -0.77, "RPBE": -0.63}, "easiest_top_over_the_lowest_state_in_the_perfect_crystal_eV": {"r²SCAN": 0.25, "PBEsol": 0.34, "RPBE": 0.18}, "easiest_direction_less_the_perfect_crystal_eV": {"r²SCAN": -0.09, "PBEsol": 0.04, "RPBE": -0.06}, "agreement": "In r²SCAN and RPBE the activation energy is lower along the boundary. In PBEsol the difference is within 0.05 eV of zero. They span 0.13 eV, or 144% of the largest.", "with_the_segregation_energy_counted": {"about": "That difference plus the segregation energy is the change in the activation energy of the flux of N, while it's dilute and in equilibrium with the perfect crystal. A strongly bound one soon fills its sites, and then gains less.", "easiest_direction_less_the_perfect_crystal_eV": {"r²SCAN": -0.75, "PBEsol": -0.73, "RPBE": -0.69}, "agreement": "The methods agree on the sign. In r²SCAN, PBEsol and RPBE that flux has a lower activation energy along the boundary. They span 0.06 eV, or 8% of the largest."}, "log10_rates": {"about": "The common logarithm of (kT/h) exp(−E/kT), per second, with that activation energy as E. The prefactor is assumed, and entropies and correlation are left out, so it may be off by a few powers of ten.", "at_100_C": {"easiest direction": {"r²SCAN": 0.5, "PBEsol": -2.1, "RPBE": 2.0, "spread": 4.1}, "perfect crystal": {"r²SCAN": -0.8, "PBEsol": -1.4, "RPBE": 1.0, "spread": 2.4}}, "at_400_C": {"easiest direction": {"r²SCAN": 6.3, "PBEsol": 4.8, "RPBE": 7.1, "spread": 2.3}, "perfect crystal": {"r²SCAN": 5.6, "PBEsol": 5.2, "RPBE": 6.6, "spread": 1.4}}}}, "structures": {"of": "N as an interstitial, at the boundary, relaxed in r²SCAN", "cell_A": [[9.3673, 5.0477, 0.0], [0.0, 10.0955, 0.0], [0.0, 0.0, 25.3809]], "boundary_at_z_A": 12.69, "symbols": "Ru Ru Ru Ru Ru Ru Ru Ru Ru Ru Ru Ru Ru Ru Ru Ru Ru Ru Ru Ru Ru Ru Ru Ru Ru Ru Ru Ru Ru Ru Ru Ru Ru Ru Ru Ru Ru Ru Ru Ru Ru Ru Ru Ru Ru Ru Ru Ru Ru Ru Ru Ru Ru Ru Ru Ru Ru Ru Ru Ru Ru Ru Ru Ru Ru Ru Ru Ru Ru Ru Ru Ru Ru Ru Ru Ru Ru Ru Ru Ru Ru Ru Ru Ru Ru Ru Ru Ru Ru Ru Ru Ru Ru Ru Ru Ru Ru Ru Ru Ru Ru Ru Ru Ru Ru Ru Ru Ru Ru Ru Ru Ru Ru Ru Ru Ru Ru Ru Ru Ru Ru Ru Ru Ru Ru Ru Ru Ru Ru Ru Ru Ru Ru Ru Ru Ru Ru Ru Ru Ru Ru Ru Ru Ru Ru Ru Ru Ru Ru Ru Ru Ru Ru Ru Ru Ru Ru Ru Ru Ru Ru Ru Ru Ru Ru Ru Ru Ru Ru Ru Ru Ru Ru Ru Ru Ru N", "lowest_form_A": [[0.76, 2.33, 0.0], [1.58, 4.86, 0.0], [3.11, 3.06, 1.25], [3.92, 0.54, 1.25], [3.11, 3.06, 24.13], [3.92, 0.54, 24.13], [0.76, 7.38, 0.0], [1.58, 9.9, 0.0], [3.11, 8.11, 1.25], [3.92, 5.59, 1.25], [3.11, 8.11, 24.13], [3.92, 5.59, 24.13], [5.45, 7.38, 0.0], [6.26, 9.9, 0.0], [7.79, 8.11, 1.25], [8.6, 5.59, 1.25], [7.79, 8.11, 24.13], [8.6, 5.59, 24.13], [5.45, 12.43, 0.0], [6.26, 14.95, 0.0], [7.79, 13.16, 1.25], [8.6, 10.64, 1.25], [7.79, 13.16, 24.13], [8.6, 10.64, 24.13], [1.58, 1.25, 2.32], [0.76, 3.77, 2.32], [3.91, 1.97, 3.5], [3.12, 4.5, 3.5], [1.56, 2.69, 4.61], [0.78, 0.17, 4.62], [3.91, 3.43, 5.77], [3.12, 0.91, 5.78], [0.78, 1.62, 6.89], [1.56, 4.14, 6.89], [3.12, 2.36, 8.05], [3.9, 4.88, 8.05], [0.77, 3.08, 9.15], [1.56, 0.55, 9.17], [3.94, 1.29, 10.32], [3.13, 3.81, 10.35], [1.56, 2.06, 11.36], [0.78, 4.52, 11.44], [3.98, 2.76, 12.69], [3.35, 0.25, 12.69], [1.57, 2.06, 14.02], [0.78, 4.52, 13.94], [3.13, 3.81, 15.03], [3.94, 1.29, 15.06], [0.77, 3.07, 16.23], [1.56, 0.55, 16.21], [3.12, 2.36, 17.34], [3.9, 4.88, 17.33], [0.78, 1.62, 18.49], [1.57, 4.14, 18.49], [3.91, 3.43, 19.61], [3.12, 0.91, 19.61], [1.56, 2.69, 20.77], [0.78, 0.16, 20.76], [3.91, 1.97, 21.88], [3.12, 4.5, 21.88], [0.76, 3.77, 23.06], [1.58, 1.25, 23.06], [1.58, 6.3, 2.32], [0.76, 8.82, 2.32], [3.91, 7.02, 3.5], [3.12, 9.54, 3.5], [1.56, 7.74, 4.61], [0.78, 5.22, 4.62], [3.9, 8.48, 5.77], [3.12, 5.96, 5.77], [0.78, 6.66, 6.89], [1.57, 9.19, 6.89], [3.12, 7.41, 8.06], [3.9, 9.93, 8.05], [0.79, 8.11, 9.15], [1.57, 5.6, 9.17], [3.92, 6.32, 10.36], [3.12, 8.83, 10.35], [1.58, 7.02, 11.43], [0.68, 9.45, 11.39], [3.94, 7.76, 12.69], [3.13, 5.24, 12.69], [1.58, 7.02, 13.95], [0.68, 9.45, 13.99], [3.12, 8.83, 15.03], [3.93, 6.32, 15.02], [0.79, 8.11, 16.23], [1.57, 5.6, 16.21], [3.12, 7.41, 17.32], [3.9, 9.93, 17.33], [0.78, 6.66, 18.49], [1.57, 9.19, 18.49], [3.91, 8.48, 19.61], [3.12, 5.96, 19.61], [1.56, 7.74, 20.77], [0.78, 5.22, 20.77], [3.91, 7.02, 21.88], [3.12, 9.54, 21.88], [0.76, 8.82, 23.06], [1.58, 6.3, 23.06], [6.26, 6.3, 2.32], [5.45, 8.82, 2.32], [8.59, 7.02, 3.5], [7.8, 9.54, 3.5], [6.25, 7.74, 4.62], [5.47, 5.22, 4.62], [8.59, 8.48, 5.77], [7.8, 5.95, 5.78], [5.46, 6.66, 6.9], [6.25, 9.19, 6.9], [7.81, 7.4, 8.05], [8.59, 9.93, 8.05], [5.46, 8.12, 9.18], [6.25, 5.6, 9.17], [8.58, 6.34, 10.34], [7.8, 8.84, 10.35], [6.27, 7.04, 11.44], [5.47, 9.55, 11.41], [8.59, 7.77, 12.69], [7.77, 5.21, 12.69], [6.27, 7.04, 13.95], [5.47, 9.55, 13.97], [7.8, 8.84, 15.03], [8.58, 6.34, 15.04], [5.46, 8.12, 16.2], [6.25, 5.6, 16.21], [7.8, 7.41, 17.33], [8.59, 9.93, 17.33], [5.46, 6.67, 18.49], [6.25, 9.19, 18.49], [8.59, 8.48, 19.61], [7.8, 5.95, 19.61], [6.25, 7.74, 20.77], [5.47, 5.22, 20.76], [8.59, 7.02, 21.88], [7.8, 9.54, 21.88], [5.45, 8.82, 23.06], [6.26, 6.3, 23.06], [6.26, 11.34, 2.32], [5.45, 13.87, 2.32], [8.59, 12.07, 3.5], [7.8, 14.59, 3.5], [6.24, 12.79, 4.62], [5.47, 10.26, 4.62], [8.59, 13.52, 5.77], [7.8, 11.0, 5.77], [5.46, 11.72, 6.9], [6.25, 14.24, 6.9], [7.81, 12.45, 8.05], [8.59, 14.98, 8.06], [5.46, 13.18, 9.17], [6.26, 10.65, 9.17], [8.6, 11.35, 10.36], [7.78, 13.89, 10.35], [6.26, 12.07, 11.43], [5.47, 14.61, 11.43], [8.57, 12.76, 12.69], [7.78, 10.28, 12.69], [6.26, 12.08, 13.95], [5.47, 14.61, 13.95], [7.78, 13.89, 15.03], [8.61, 11.35, 15.02], [5.46, 13.17, 16.21], [6.26, 10.65, 16.21], [7.81, 12.45, 17.33], [8.59, 14.98, 17.33], [5.46, 11.72, 18.49], [6.25, 14.24, 18.49], [8.59, 13.52, 19.61], [7.8, 11.0, 19.61], [6.25, 12.79, 20.77], [5.46, 10.26, 20.76], [8.59, 12.07, 21.88], [7.8, 14.59, 21.88], [5.45, 13.87, 23.06], [6.26, 11.35, 23.06], [1.48, 0.59, 12.69]], "top_of_the_easiest_route_A": [[0.76, 2.33, 0.0], [1.58, 4.86, 0.0], [3.11, 3.06, 1.25], [3.92, 0.54, 1.25], [3.11, 3.06, 24.13], [3.92, 0.54, 24.13], [0.76, 7.38, 0.0], [1.58, 9.9, 0.0], [3.11, 8.11, 1.25], [3.92, 5.59, 1.25], [3.11, 8.11, 24.13], [3.92, 5.59, 24.13], [5.45, 7.38, 0.0], [6.26, 9.9, 0.0], [7.79, 8.11, 1.25], [8.6, 5.59, 1.25], [7.79, 8.11, 24.13], [8.6, 5.59, 24.13], [5.45, 12.43, 0.0], [6.26, 14.95, 0.0], [7.79, 13.16, 1.25], [8.6, 10.64, 1.25], [7.79, 13.16, 24.13], [8.6, 10.64, 24.13], [1.58, 1.25, 2.32], [0.76, 3.77, 2.32], [3.91, 1.97, 3.5], [3.12, 4.5, 3.5], [1.56, 2.69, 4.61], [0.78, 0.17, 4.61], [3.9, 3.43, 5.77], [3.12, 0.9, 5.77], [0.78, 1.62, 6.9], [1.56, 4.14, 6.89], [3.12, 2.36, 8.05], [3.9, 4.88, 8.04], [0.77, 3.07, 9.17], [1.56, 0.55, 9.17], [3.91, 1.26, 10.34], [3.09, 3.81, 10.32], [1.54, 1.96, 11.4], [0.77, 4.5, 11.43], [3.59, 2.81, 12.69], [3.07, 0.18, 12.69], [1.54, 1.96, 13.98], [0.77, 4.51, 13.95], [3.09, 3.81, 15.06], [3.91, 1.26, 15.05], [0.77, 3.07, 16.22], [1.56, 0.55, 16.21], [3.12, 2.36, 17.33], [3.9, 4.89, 17.34], [0.78, 1.62, 18.49], [1.56, 4.14, 18.49], [3.91, 3.43, 19.61], [3.12, 0.9, 19.61], [1.56, 2.69, 20.77], [0.78, 0.17, 20.77], [3.91, 1.97, 21.88], [3.12, 4.5, 21.88], [0.76, 3.77, 23.06], [1.58, 1.25, 23.06], [1.58, 6.3, 2.32], [0.76, 8.82, 2.32], [3.91, 7.02, 3.5], [3.12, 9.54, 3.5], [1.56, 7.74, 4.61], [0.78, 5.22, 4.62], [3.91, 8.48, 5.77], [3.12, 5.96, 5.77], [0.78, 6.66, 6.89], [1.56, 9.19, 6.89], [3.13, 7.41, 8.05], [3.9, 9.93, 8.06], [0.79, 8.13, 9.17], [1.57, 5.6, 9.16], [3.92, 6.31, 10.36], [3.11, 8.84, 10.37], [1.57, 7.04, 11.43], [0.76, 9.56, 11.43], [3.92, 7.78, 12.69], [3.08, 5.31, 12.69], [1.57, 7.04, 13.95], [0.76, 9.56, 13.95], [3.11, 8.84, 15.02], [3.92, 6.31, 15.02], [0.79, 8.13, 16.22], [1.57, 5.6, 16.22], [3.13, 7.41, 17.33], [3.91, 9.93, 17.32], [0.78, 6.67, 18.49], [1.56, 9.19, 18.49], [3.91, 8.48, 19.61], [3.12, 5.96, 19.61], [1.56, 7.74, 20.77], [0.78, 5.22, 20.77], [3.91, 7.02, 21.88], [3.12, 9.54, 21.88], [0.76, 8.82, 23.06], [1.58, 6.3, 23.06], [6.26, 6.3, 2.32], [5.44, 8.82, 2.32], [8.59, 7.02, 3.5], [7.8, 9.54, 3.5], [6.24, 7.74, 4.61], [5.46, 5.22, 4.61], [8.59, 8.48, 5.77], [7.81, 5.96, 5.77], [5.46, 6.66, 6.89], [6.25, 9.18, 6.88], [7.81, 7.4, 8.05], [8.59, 9.92, 8.05], [5.46, 8.12, 9.17], [6.25, 5.59, 9.17], [8.59, 6.33, 10.35], [7.79, 8.84, 10.36], [6.25, 7.02, 11.44], [5.47, 9.53, 11.43], [8.61, 7.76, 12.69], [7.8, 5.23, 12.69], [6.25, 7.02, 13.95], [5.47, 9.53, 13.95], [7.79, 8.84, 15.03], [8.59, 6.33, 15.03], [5.46, 8.12, 16.21], [6.25, 5.59, 16.21], [7.81, 7.4, 17.33], [8.59, 9.92, 17.33], [5.46, 6.66, 18.49], [6.25, 9.18, 18.5], [8.59, 8.48, 19.61], [7.81, 5.96, 19.61], [6.25, 7.74, 20.77], [5.46, 5.22, 20.77], [8.59, 7.02, 21.88], [7.8, 9.54, 21.88], [5.45, 8.82, 23.06], [6.26, 6.3, 23.06], [6.26, 11.34, 2.32], [5.45, 13.87, 2.32], [8.59, 12.06, 3.5], [7.8, 14.59, 3.5], [6.25, 12.79, 4.61], [5.47, 10.26, 4.61], [8.59, 13.53, 5.77], [7.81, 11.0, 5.77], [5.46, 11.71, 6.88], [6.25, 14.24, 6.88], [7.81, 12.45, 8.04], [8.59, 14.97, 8.05], [5.46, 13.18, 9.13], [6.24, 10.63, 9.13], [8.66, 11.37, 10.35], [7.82, 13.92, 10.34], [6.36, 12.05, 11.23], [5.45, 14.6, 11.43], [8.64, 12.8, 12.69], [7.82, 10.26, 12.69], [6.36, 12.06, 14.15], [5.45, 14.6, 13.95], [7.82, 13.92, 15.05], [8.66, 11.36, 15.03], [5.46, 13.18, 16.25], [6.24, 10.63, 16.25], [7.81, 12.45, 17.34], [8.59, 14.97, 17.33], [5.46, 11.71, 18.5], [6.25, 14.24, 18.5], [8.59, 13.52, 19.61], [7.81, 11.0, 19.61], [6.25, 12.79, 20.77], [5.47, 10.26, 20.77], [8.59, 12.07, 21.88], [7.8, 14.59, 21.88], [5.45, 13.87, 23.06], [6.26, 11.35, 23.06], [5.27, 2.11, 12.69]]}, "run_times": ["search for forms and paths on the learned potential PET-MAD, 15 runs (96 to 177 atoms): 2 to 1,645 s each on 8 vCPUs (AMD EPYC, Intel Xeon).", "search for forms and paths on the learned potential PET-MAD (177 atoms): 2,956 s on 16 vCPUs (AMD EPYC).", "r²SCAN relaxations of forms, paths and saddles in the DFT code, 18 runs (176 to 177 atoms): 201 to 2,030 s each on 16 vCPUs (AMD EPYC, Intel Xeon).", "r²SCAN single point, with a search for lower electronic states, in the DFT code, 13 runs (176 to 177 atoms): 68 to 91 s each on one H100.", "PBEsol stresses of the perfect crystal, for its lattice, in the DFT code (2 atoms): 13 s on 16 vCPUs (AMD EPYC).", "PBEsol single point, with a search for lower electronic states, in the DFT code, 6 runs (176 to 177 atoms): 31 to 34 s each on one H100.", "RPBE stresses of the perfect crystal, for its lattice, in the DFT code (2 atoms): 13 s on 16 vCPUs (AMD EPYC).", "RPBE single point, with a search for lower electronic states, in the DFT code, 6 runs (176 to 177 atoms): 31 to 36 s each on one H100.", "r²SCAN relaxations of forms, paths and saddles in the DFT code, 5 runs (96 to 97 atoms): 153 to 1,008 s each on 8 vCPUs (AMD EPYC).", "r²SCAN single point, with a search for lower electronic states, in the DFT code, 4 runs (96 to 97 atoms): 584 to 807 s each on 8 vCPUs (AMD EPYC).", "PBEsol single point, with a search for lower electronic states, in the DFT code, 4 runs (96 to 97 atoms): 351 to 420 s each on 8 vCPUs (AMD EPYC).", "RPBE single point, with a search for lower electronic states, in the DFT code, 4 runs (96 to 97 atoms): 338 to 365 s each on 8 vCPUs (AMD EPYC)."]}